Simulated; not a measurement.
{"material": "F-43m InAs(110) on Pm-3m BaZrO₃(110)", "family": "junctions of semiconductors and insulators", "design": {"substrate": "BaZrO3", "film": "InAs", "fit": 1}, "method": "One abrupt interface between two stoichiometric slabs in vacuum, at 0 K, with the film strained to the substrate. Indices are on the axes of each space group's standard setting. Each crystal was relaxed beforehand in r²SCAN+rVV10 in VASP. The learned potential PET-MAD ranked its faces and endings, and with D3 chose the arrangement, and but for magnetic metals and some other magnets set the film's thinning and inner displacements and each slab's far face, which DFT holds as they are. r²SCAN+rVV10 in our DFT code (PAW, 480 eV, dipole correction) relaxed up to 6 Å on each side of the interface, and the same atoms of each slab alone, for up to three pairs of endings. The values are those of the pair with the highest work of separation less the cost of its two cuts, which is the potential's less what the bare slabs gain in DFT. Band edges are those of the unstrained bulk crystals in HSE06, plus any spin–orbit shift from r²SCAN in VASP, lined up by the atoms' potentials in each slab's middle, and followed to the interface along any field there.", "check_against_measurements": {"summary": "The valence offsets were compared with published measurements on 103 pairs, whatever face was measured, and the conduction offsets on 40, many of them derived from measured gaps. They were 0.91 and 0.93 eV off (root mean square). Half of the valence offsets were within 0.38 eV, but 19 missed by over 1 eV, and the worst by 3.9 eV. Sorted afterwards, those with a face that is said to be made neutral by a partly filled plane, or with a warning of a field, did no better than predicting no change, and those with a gap of over 6 eV were about 1.2 eV off. The work and the dipole are unchecked. About a fifth of the library was added after this comparison: most of its magnets, ordered alloys and semimetals, every crystal of over 24 atoms, and those with Pr, Nd or a noble gas.", "properties": {"valence offset": {"bar": "missed, with a mean error in a change of 0.92 eV, against a bar of 0.35 and 1.76 for predicting no change", "least_change_taken_as_resolved": "0.95 eV"}, "conduction offset": {"bar": "missed, with a mean error in a change of 0.70 eV, against a bar of 0.35 and 1.42 for predicting no change", "least_change_taken_as_resolved": "0.95 eV"}}}, "known_limit": "Our DFT code often warns that a k-mesh, which is shifted off Γ, lacks the crystal's symmetry. For 107 bulk crystals with that warning, the HSE06 gaps were within 0.1 eV of VASP's. Its effect on the slabs is untested.", "warnings": ["Nothing tests how far the two crystals would react in time, or whether this interface could be grown. Other faces, endings or oxygen contents can give very different values."], "caution": "Some of these results are doubtful; see the notes after them.", "substrate": {"formula": "BaZrO3", "space_group": "Pm-3m", "lattice_lengths_A": [4.195, 4.195, 4.195], "face": "(110)", "cells_in_the_ending": 1, "outer_planes_before_relaxing": "O, BaZrO at 1.5 Å, O₂ at 3.0 Å (the cut goes through a plane of O₂, and leaves it partly filled, with O)", "on_the_relaxed_bare_face": "each element's outermost atom lies at a depth of 0.0 Å for O, 1.0 Å for Ba and 1.1 Å for Zr", "hse06_gap_eV": 4.68, "r2scan_rvv10_gap_without_spin_orbit_coupling_eV": 3.74, "spin_orbit_coupling_included": true, "bare_ionisation_energy_eV": 7.01, "bare_electron_affinity_eV": 2.33}, "film": {"formula": "InAs", "space_group": "F-43m", "lattice_lengths_A": [6.088, 6.088, 6.088], "face": "(110)", "cells_in_the_ending": 1, "outer_planes_before_relaxing": "InAs, InAs at 2.2 Å", "on_the_relaxed_bare_face": "each element's outermost atom lies at a depth of 0.0 Å for As and 0.7 Å for In", "note": "The lattice lengths are the unstrained crystal's, and the bare levels the strained film's.", "hse06_gap_eV": 0.29, "r2scan_rvv10_gap_without_spin_orbit_coupling_eV": 0.12, "spin_orbit_coupling_included": true, "bare_ionisation_energy_eV": 5.07, "bare_electron_affinity_eV": 4.78}, "fit": "1 cell of InAs(110) on 1 of BaZrO₃(110), with [1-10] along [001], in 24.9 Å² and 57 atoms; the film is strained by −2.5% and −2.5% in the plane and +2.2% along its normal", "values": {"valence_offset_eV": 3.17, "conduction_offset_eV": -1.21, "work_of_separation_J_per_m2": 1.15, "shortest_distance_across_A": 2.18, "interface_dipole_eV": 1.24, "alignment": "straddling (type I), with the lower conduction edge in InAs and the higher valence edge in InAs"}, "standard_errors": {}, "definitions": {"valence_offset_eV": "The film's valence edge less the substrate's.", "conduction_offset_eV": "The film's conduction edge less the substrate's.", "work_of_separation_J_per_m2": "The energy to part the interface into two relaxed slabs, with the film still strained.", "shortest_distance_across_A": "The shortest distance between an atom of the substrate and one of the film.", "interface_dipole_eV": "How far joining raises the film's levels against the substrate's, from where a common vacuum level puts them."}, "search": ["the learned potential PET-MAD, with D3's dispersion, relaxed 32 placings, and has a work of separation of 1.13 J/m² for this one", "BaZrO₃ ends, before relaxing and in one cell of its face, in O, BaZrO at 1.5 Å, O₂ at 3.0 Å (the cut goes through a plane of O₂, and leaves it partly filled, with O)", "InAs ends, before relaxing and in one cell of its face, in InAs, InAs at 2.2 Å"], "other_endings": [], "bonding": "shortest distance across 2.18 Å (In–O, the film's atom first); contacts within 1.17 times their covalent radii and 0.7 Å of both atoms' shortest: In–O 4.0 per nm² at 2.18 Å, As–Zr 4.0 per nm² at 3.24 Å, As–Ba 4.0 per nm² at 3.35 Å", "structure": {"cell_A": [[4.195, 0.0, 0.0], [0.0, 5.932, 0.0], [0.0, 0.0, 57.6]], "symbols": "O Ba Zr O O O Ba Zr O O O Ba Zr O O O Ba Zr O O O Ba Zr O O O Ba Zr O O O Ba Zr O O In As In As In As In As In As In As In As In As In As In As In As", "substrate_atoms": 35, "positions_from_the_learned_potential_A": [[2.1, 4.79, 6.86], [0.0, 0.05, 7.86], [2.1, 3.19, 7.93], [0.0, 2.8, 7.81], [2.1, 1.33, 9.25], [2.1, 4.26, 9.58], [0.0, 2.97, 10.91], [2.1, 0.04, 10.86], [0.0, 5.91, 10.86], [2.1, 4.45, 12.36], [2.1, 1.48, 12.36], [0.0, 0.0, 13.84], [2.1, 2.97, 13.84], [0.0, 2.97, 13.84], [2.1, 1.48, 15.33], [2.1, 4.45, 15.33], [0.0, 2.97, 16.81], [2.1, 0.0, 16.81], [0.0, 0.0, 16.81], [2.1, 4.45, 18.29], [2.1, 1.48, 18.29], [0.0, 0.0, 19.78], [2.1, 2.97, 19.78], [0.0, 2.97, 19.78], [2.1, 1.48, 21.26], [2.1, 4.45, 21.26], [4.18, 2.99, 22.68], [2.1, 0.01, 22.75], [0.0, 0.0, 22.73], [2.06, 4.28, 24.06], [2.13, 1.24, 24.43], [0.04, 5.89, 25.78], [2.06, 3.03, 25.6], [4.19, 2.89, 25.45], [2.33, 4.53, 26.92], [3.09, 3.16, 49.99], [0.99, 1.84, 50.74], [0.99, 0.65, 48.35], [3.09, 5.04, 48.22], [3.09, 3.58, 46.03], [0.99, 2.04, 46.09], [0.99, 0.64, 43.87], [3.09, 5.04, 43.87], [3.09, 3.61, 41.67], [0.99, 2.07, 41.67], [0.99, 0.64, 39.47], [3.09, 5.04, 39.47], [3.09, 3.61, 37.27], [0.99, 2.07, 37.27], [0.99, 0.64, 35.07], [3.09, 5.04, 35.07], [3.08, 3.59, 32.9], [0.98, 2.06, 32.87], [1.02, 0.67, 30.63], [3.1, 5.07, 30.75], [2.99, 3.49, 28.72], [0.93, 1.92, 28.36]], "relaxed_positions_A": [[2.1, 4.79, 6.86], [0.0, 0.05, 7.86], [2.1, 3.19, 7.93], [0.0, 2.8, 7.81], [2.1, 1.33, 9.25], [2.1, 4.26, 9.58], [0.0, 2.97, 10.91], [2.1, 0.04, 10.86], [0.0, 5.91, 10.86], [2.1, 4.45, 12.36], [2.1, 1.48, 12.36], [0.0, 0.0, 13.84], [2.1, 2.97, 13.84], [0.0, 2.97, 13.84], [2.1, 1.48, 15.33], [2.1, 4.45, 15.33], [0.0, 2.97, 16.81], [2.1, 0.0, 16.81], [0.0, 0.0, 16.81], [2.1, 4.45, 18.29], [2.1, 1.48, 18.29], [0.0, 0.0, 19.78], [2.1, 2.97, 19.78], [0.0, 2.97, 19.78], [2.1, 1.48, 21.26], [2.1, 4.45, 21.26], [4.19, 2.98, 22.69], [2.11, 0.01, 22.75], [0.01, 0.01, 22.72], [2.07, 4.28, 24.05], [2.14, 1.23, 24.43], [0.05, 5.88, 25.79], [2.08, 3.03, 25.59], [4.2, 2.9, 25.43], [2.34, 4.52, 26.93], [3.05, 3.15, 50.03], [0.95, 1.84, 50.78], [0.96, 0.65, 48.4], [3.05, 5.04, 48.27], [3.05, 3.58, 46.08], [0.96, 2.04, 46.14], [0.96, 0.64, 43.92], [3.05, 5.04, 43.92], [3.05, 3.61, 41.72], [0.96, 2.07, 41.72], [0.96, 0.64, 39.52], [3.05, 5.04, 39.52], [3.05, 3.61, 37.32], [0.96, 2.07, 37.32], [0.96, 0.64, 35.12], [3.05, 5.04, 35.12], [3.04, 3.58, 32.95], [0.95, 2.05, 32.9], [0.97, 0.66, 30.66], [3.06, 5.06, 30.79], [2.94, 3.48, 28.75], [0.87, 1.92, 28.38]], "largest_force_eV_per_A": 0.052}, "notes_on_the_results": {"warnings": ["BaZrO₃'s bare levels, and so the dipole, are those of its partly filled plane, and may be far from a real surface's. So may the line-up, where the crystals hardly bond.", "r²SCAN all but closes InAs's gap, so its edges are less sure."]}, "run_times": ["structure search with the learned potential PET-MAD and D3 (57 atoms): 118 s on 16 vCPUs (AMD EPYC).", "r²SCAN+rVV10 potentials and edges of a bulk crystal in our DFT code, 2 runs (2 to 5 atoms): 4 to 5 s each on 16 vCPUs (AMD EPYC).", "HSE06 band edges of a bulk crystal in our DFT code, 2 runs (2 to 5 atoms): 5 to 6 s each on 16 vCPUs (AMD EPYC).", "r²SCAN+rVV10 relaxation of a slab in our DFT code, 3 runs (22 to 57 atoms): 34 to 121 s each on 16 vCPUs (AMD EPYC, Intel Xeon).", "r²SCAN+rVV10 single point of a slab in our DFT code, 3 runs (22 to 57 atoms): 14 to 64 s each on 16 vCPUs (AMD EPYC)."]}